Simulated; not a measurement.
{"formula": "Ca2Au3Al2", "space_group": "Cmcm", "property": "plasma frequency and Fermi velocity", "method": {"name": "r²SCAN", "program": "The DFT code and BoltzTraP2 26.3.1", "known_error": "In our tests on 28 metals, its plasma frequencies missed the measured ones by 13% in the median and were mostly too high, most of all in the magnets Fe and FeSn, at 1.7 and 2.6 times the measured."}, "notes": ["BoltzTraP2 interpolated the bands from 2248 irreducible k-points. The sums over the Fermi surface are at 300 K, without spin–orbit coupling. The plasma frequency is Drude's, unscreened. All electrons are taken to have one mean free path λ, which isn't calculated. Correlations that make electrons heavier are left out."], "values": {"plasma_frequency_eV": 3.69, "rms_fermi_velocity_1e5_m_per_s": 5.66, "resistivity_times_mean_free_path_1e-16_ohm_m2": 23.0, "lowest_plasma_frequency_eV": 2.96, "highest_plasma_frequency_eV": 4.7, "resistivity_times_mean_free_path_along_best_axis_1e-16_ohm_m2": 15.4, "resistivity_times_mean_free_path_along_worst_axis_1e-16_ohm_m2": 32.7}, "structure": {"cell": {"a": 4.276, "b": 19.018, "c": 7.343}, "sites": [["Ca", "4c", 0, 0.0578, 0.25], ["Ca", "4c", 0, 0.8519, 0.25], ["Au", "4c", 0, 0.2261, 0.25], ["Au", "8f", 0, 0.4319, 0.0509], ["Al", "8f", 0, 0.3025, 0.5571]], "relaxed_in": "r²SCAN", "starting_structure": "a guess, made by putting other elements into another crystal's structure, and relaxing or resizing it with learned potentials"}, "ground_state": {"method": "r²SCAN", "program": "dft", "energy_above_hull_meV_per_atom": 0, "magnetic_order": "none"}, "notes_on_the_results": {"notes": ["The plasma frequency is 4.70 eV along a, 3.16 along c and 2.96 along b, with a root mean square of 3.69. On their own k-mesh, these sums have 0.35 states per eV and atom at the Fermi level.", "The resistivity times λ is 15.4 × 10⁻¹⁶ Ω m² along a, 28.6 along c and 32.7 along b, with a harmonic mean of 23.0."]}, "run_times": {"this_property": ["r²SCAN single point with band energies, 11 runs (14 atoms, 162 k-points): from 8 s (bands at 62 k-points) to 48 s (bands at 749 k-points) on 16 vCPUs (AMD EPYC), summing to 5.8 min.", "BoltzTraP2, band interpolation and Boltzmann transport, 5 runs (14 atoms): from 4 s (10 bands, 62 irreducible k-points) to 38 s (10 bands, 2,248 irreducible k-points) on 4 vCPUs (AMD EPYC), summing to 65 s.", "Together these used 97 vCPU-minutes."]}}